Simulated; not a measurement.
{"material": "R-3m RbYS₂(0001) on Fd-3m Ge(100)", "family": "junctions of semiconductors and insulators", "design": {"substrate": "Ge", "film": "RbYS2", "fit": 1}, "method": "One abrupt interface between two stoichiometric slabs in vacuum, at 0 K, with the film strained to the substrate. Indices are on the axes of each space group's standard setting. Each crystal was relaxed beforehand in r²SCAN+rVV10 in VASP. The learned potential PET-MAD ranked its faces and endings, and with D3 chose the arrangement, and but for magnetic metals and some other magnets set the film's thinning and inner displacements and each slab's far face, which DFT holds as they are. r²SCAN+rVV10 in our DFT code (PAW, 480 eV, dipole correction) relaxed up to 6 Å on each side of the interface, and the same atoms of each slab alone, for up to three pairs of endings. The values are those of the pair with the highest work of separation less the cost of its two cuts, which is the potential's less what the bare slabs gain in DFT. Band edges are those of the unstrained bulk crystals in HSE06, plus any spin–orbit shift from r²SCAN in VASP, lined up by the atoms' potentials in each slab's middle, and followed to the interface along any field there.", "check_against_measurements": {"summary": "The valence offsets were compared with published measurements on 103 pairs, whatever face was measured, and the conduction offsets on 40, many of them derived from measured gaps. They were 0.91 and 0.93 eV off (root mean square). Half of the valence offsets were within 0.38 eV, but 19 missed by over 1 eV, and the worst by 3.9 eV. Sorted afterwards, those with a face that is said to be made neutral by a partly filled plane, or with a warning of a field, did no better than predicting no change, and those with a gap of over 6 eV were about 1.2 eV off. The work and the dipole are unchecked. About a fifth of the library was added after this comparison: most of its magnets, ordered alloys and semimetals, every crystal of over 24 atoms, and those with Pr, Nd or a noble gas.", "properties": {"valence offset": {"bar": "missed, with a mean error in a change of 0.92 eV, against a bar of 0.35 and 1.76 for predicting no change", "least_change_taken_as_resolved": "0.95 eV"}, "conduction offset": {"bar": "missed, with a mean error in a change of 0.70 eV, against a bar of 0.35 and 1.42 for predicting no change", "least_change_taken_as_resolved": "0.95 eV"}}}, "known_limit": "Our DFT code often warns that a k-mesh, which is shifted off Γ, lacks the crystal's symmetry. For 107 bulk crystals with that warning, the HSE06 gaps were within 0.1 eV of VASP's. Its effect on the slabs is untested.", "warnings": ["Nothing tests how far the two crystals would react in time, or whether this interface could be grown. Other faces, endings or oxygen contents can give very different values."], "caution": "Some of these results are doubtful; see the notes after them.", "substrate": {"formula": "Ge", "space_group": "Fd-3m", "lattice_lengths_A": [5.658, 5.658, 5.658], "face": "(100)", "cells_in_the_ending": 1, "outer_planes_before_relaxing": "Ge, Ge at 1.4 Å, Ge at 2.8 Å", "hse06_gap_eV": 0.67, "r2scan_rvv10_gap_without_spin_orbit_coupling_eV": 0.44, "spin_orbit_coupling_included": true, "bare_ionisation_energy_eV": 4.66, "bare_electron_affinity_eV": 3.99}, "film": {"formula": "RbYS2", "space_group": "R-3m", "lattice_lengths_A": [4.047, 4.047, 22.85], "face": "(0001)", "cells_in_the_ending": 2, "outer_planes_before_relaxing": "Rb, S₂ at 2.3 Å", "on_the_relaxed_bare_face": "each element's outermost atom lies at a depth of 0.0 Å for Rb, 2.0 Å for S and 3.5 Å for Y", "note": "The lattice lengths are the unstrained crystal's, and the bare levels the strained film's.", "hse06_gap_eV": 3.22, "r2scan_rvv10_gap_without_spin_orbit_coupling_eV": 2.65, "spin_orbit_coupling_included": true, "bare_ionisation_energy_eV": 1.93, "bare_electron_affinity_eV": -1.29}, "fit": "6 cells of RbYS₂(0001) on 5 of Ge(100), with [11-20] along [011], in 80.0 Å² and 162 atoms; the film is strained by −1.1% and −4.9% in the plane and +2.1% along its normal", "values": {"valence_offset_eV": -0.55, "conduction_offset_eV": 2.0, "work_of_separation_J_per_m2": 0.4, "shortest_distance_across_A": 3.55, "interface_dipole_eV": -3.29, "alignment": "straddling (type I), with the lower conduction edge in Ge and the higher valence edge in Ge"}, "standard_errors": {}, "definitions": {"valence_offset_eV": "The film's valence edge less the substrate's.", "conduction_offset_eV": "The film's conduction edge less the substrate's.", "work_of_separation_J_per_m2": "The energy to part the interface into two relaxed slabs, with the film still strained.", "shortest_distance_across_A": "The shortest distance between an atom of the substrate and one of the film.", "interface_dipole_eV": "How far joining raises the film's levels against the substrate's, from where a common vacuum level puts them."}, "search": ["the learned potential PET-MAD, with D3's dispersion, relaxed 32 placings, and has a work of separation of 0.54 J/m² for this one", "Ge ends, before relaxing and in one cell of its face, in Ge, Ge at 1.4 Å, Ge at 2.8 Å", "RbYS₂(0001) is made neutral by a partly filled outer plane, and ends, before relaxing and in 2 cells of its face, in Rb, S₂ at 2.3 Å", "the far face of Ge, away from the interface, is capped with hydrogen, which the count of atoms includes"], "other_endings": [], "bonding": "shortest distance across 3.55 Å (Rb–Ge, the film's atom first); contacts within 1.17 times their covalent radii and 0.7 Å of both atoms' shortest: Rb–Ge 7.5 per nm² at 3.55–3.96 Å", "structure": {"cell_A": [[4.001, 0.0, 0.0], [0.0, 20.004, 0.0], [0.0, 0.0, 61.44]], "symbols": "Ge Ge Ge Ge Ge Ge Ge Ge Ge Ge Ge Ge Ge Ge Ge Ge H H Ge Ge Ge Ge Ge Ge Ge Ge Ge Ge Ge Ge Ge Ge Ge Ge H H Ge Ge Ge Ge Ge Ge Ge Ge Ge Ge Ge Ge Ge Ge Ge Ge H H Ge Ge Ge Ge Ge Ge Ge Ge Ge Ge Ge Ge Ge Ge Ge Ge H H Ge Ge Ge Ge Ge Ge Ge Ge Ge Ge Ge Ge Ge Ge Ge Ge H H Rb S S Y Y S S Rb Rb S S Y Y S S Rb Rb S S Y Y S S Rb Rb S S Y Y S S Rb Rb S S Y Y S S Rb Rb S S Y Y S S Rb Rb S S Y Y S S Rb Rb S S Y Y S S Rb Rb S S Y Y S S Rb", "substrate_atoms": 90, "positions_from_the_learned_potential_A": [[0.01, 2.01, 7.71], [0.0, 0.01, 9.09], [2.0, 0.0, 10.49], [2.0, 2.0, 11.92], [-0.0, 2.0, 13.33], [4.0, 4.0, 14.75], [2.0, 4.0, 16.16], [2.0, 2.0, 17.58], [0.0, 2.0, 18.99], [0.0, 0.0, 20.41], [2.0, -0.0, 21.82], [2.0, 2.0, 23.23], [4.0, 2.0, 24.66], [4.0, 19.99, 26.07], [2.0, 19.97, 27.52], [2.0, 1.97, 28.94], [1.19, 2.02, 6.76], [2.81, 2.01, 6.77], [0.01, 6.01, 7.71], [0.0, 4.01, 9.09], [2.0, 4.01, 10.49], [2.0, 6.01, 11.92], [-0.0, 6.0, 13.33], [-0.0, 8.0, 14.75], [2.0, 8.0, 16.16], [2.0, 6.0, 17.58], [0.0, 6.0, 18.99], [-0.0, 4.0, 20.41], [2.0, 4.0, 21.82], [2.0, 6.0, 23.23], [4.0, 6.0, 24.66], [0.0, 4.01, 26.08], [2.0, 4.02, 27.54], [1.98, 6.0, 29.06], [1.19, 6.02, 6.76], [2.81, 6.01, 6.77], [0.01, 10.01, 7.71], [0.0, 8.01, 9.09], [2.0, 8.01, 10.49], [2.0, 10.01, 11.92], [4.0, 10.0, 13.33], [-0.0, 12.0, 14.75], [2.0, 12.0, 16.16], [2.0, 10.0, 17.58], [0.0, 10.0, 18.99], [-0.0, 8.0, 20.41], [2.0, 8.0, 21.82], [2.0, 10.0, 23.23], [0.0, 10.0, 24.66], [4.0, 7.99, 26.09], [2.0, 7.98, 27.55], [1.99, 10.02, 28.95], [1.19, 10.02, 6.76], [2.81, 10.01, 6.77], [0.01, 14.01, 7.71], [0.0, 12.01, 9.09], [2.0, 12.01, 10.49], [2.0, 14.01, 11.92], [-0.0, 14.0, 13.33], [4.0, 16.0, 14.75], [2.0, 16.0, 16.16], [2.0, 14.0, 17.58], [0.0, 14.0, 18.99], [-0.0, 12.0, 20.41], [2.0, 12.0, 21.82], [2.0, 14.0, 23.23], [4.0, 14.01, 24.65], [4.0, 12.01, 26.07], [2.0, 12.03, 27.52], [1.98, 14.0, 29.02], [1.19, 14.02, 6.76], [2.81, 14.01, 6.77], [0.01, 18.01, 7.71], [0.0, 16.01, 9.09], [2.0, 16.01, 10.49], [2.0, 18.01, 11.92], [-0.0, 18.0, 13.33], [-0.0, 20.0, 14.75], [2.0, 20.0, 16.16], [2.0, 18.0, 17.58], [0.0, 18.0, 18.99], [-0.0, 16.0, 20.41], [2.0, 16.0, 21.82], [2.0, 18.0, 23.23], [4.0, 17.99, 24.65], [4.0, 16.0, 26.08], [2.0, 16.0, 27.54], [1.98, 18.0, 29.01], [1.19, 18.02, 6.76], [2.81, 18.01, 6.77], [0.04, 16.27, 54.68], [0.04, 14.02, 52.59], [2.04, 17.38, 52.59], [0.04, 18.47, 51.08], [2.04, 15.1, 51.07], [0.04, 16.22, 49.55], [2.04, 19.54, 49.54], [2.04, 17.29, 47.21], [0.04, 13.96, 47.21], [2.04, 15.08, 44.85], [0.04, 18.42, 44.85], [2.04, 19.51, 43.32], [0.04, 16.18, 43.32], [2.04, 17.28, 41.8], [0.04, 13.94, 41.8], [0.04, 18.4, 39.44], [2.04, 15.07, 39.44], [0.03, 16.12, 37.16], [2.03, 19.48, 37.16], [0.03, 13.87, 35.56], [2.03, 17.23, 35.58], [0.04, 18.31, 34.11], [2.03, 14.98, 34.1], [0.03, 16.03, 31.78], [0.04, 9.61, 54.68], [0.04, 7.35, 52.59], [2.04, 10.71, 52.59], [0.04, 11.8, 51.08], [2.04, 8.43, 51.07], [0.04, 9.55, 49.55], [2.04, 12.87, 49.54], [2.04, 10.62, 47.21], [0.04, 7.29, 47.21], [2.04, 8.41, 44.85], [0.04, 11.75, 44.85], [2.04, 12.85, 43.32], [0.04, 9.51, 43.32], [2.04, 10.61, 41.8], [0.04, 7.27, 41.8], [0.04, 11.73, 39.44], [2.04, 8.4, 39.44], [0.03, 9.47, 37.2], [2.03, 12.81, 37.16], [0.03, 7.21, 35.66], [2.03, 10.57, 35.6], [0.04, 11.61, 34.12], [2.03, 8.28, 34.19], [0.03, 9.14, 31.91], [0.04, 2.94, 54.68], [0.04, 0.69, 52.59], [2.04, 4.04, 52.59], [0.04, 5.13, 51.08], [2.04, 1.77, 51.07], [0.04, 2.88, 49.55], [2.04, 6.2, 49.54], [2.04, 3.95, 47.21], [0.04, 0.62, 47.21], [2.04, 1.75, 44.85], [0.04, 5.08, 44.85], [2.04, 6.18, 43.32], [0.04, 2.84, 43.32], [2.04, 3.94, 41.8], [0.04, 0.61, 41.8], [0.04, 5.07, 39.44], [2.04, 1.73, 39.44], [0.03, 2.78, 37.18], [2.03, 6.12, 37.22], [0.03, 0.53, 35.56], [2.03, 3.9, 35.62], [0.04, 5.01, 34.17], [2.03, 1.67, 34.11], [0.02, 2.88, 31.88]], "relaxed_positions_A": [[0.01, 2.01, 7.71], [0.0, 0.01, 9.09], [2.0, 0.0, 10.49], [2.0, 2.0, 11.92], [0.0, 2.0, 13.33], [4.0, 4.0, 14.75], [2.0, 4.0, 16.16], [2.0, 2.0, 17.58], [0.0, 2.0, 18.99], [0.0, 0.0, 20.41], [2.0, 0.0, 21.82], [2.0, 2.0, 23.23], [4.0, 1.99, 24.67], [4.02, 19.99, 26.1], [2.03, 20.01, 27.53], [1.86, 1.97, 28.98], [1.19, 2.02, 6.76], [2.81, 2.01, 6.77], [0.01, 6.01, 7.71], [0.0, 4.01, 9.09], [2.0, 4.01, 10.49], [2.0, 6.01, 11.92], [0.0, 6.0, 13.33], [0.0, 8.0, 14.75], [2.0, 8.0, 16.16], [2.0, 6.0, 17.58], [0.0, 6.0, 18.99], [0.0, 4.0, 20.41], [2.0, 4.0, 21.82], [2.0, 6.0, 23.23], [4.0, 6.0, 24.64], [0.01, 4.02, 26.07], [2.02, 3.94, 27.52], [1.23, 6.0, 28.63], [1.19, 6.02, 6.76], [2.81, 6.01, 6.77], [0.01, 10.01, 7.71], [0.0, 8.01, 9.09], [2.0, 8.01, 10.49], [2.0, 10.01, 11.92], [4.0, 10.0, 13.33], [0.0, 12.0, 14.75], [2.0, 12.0, 16.16], [2.0, 10.0, 17.58], [0.0, 10.0, 18.99], [0.0, 8.0, 20.41], [2.0, 8.0, 21.82], [2.0, 10.0, 23.23], [0.0, 10.0, 24.67], [4.0, 7.98, 26.07], [2.02, 8.07, 27.52], [1.87, 10.03, 29.0], [1.19, 10.02, 6.76], [2.81, 10.01, 6.77], [0.01, 14.01, 7.71], [0.0, 12.01, 9.09], [2.0, 12.01, 10.49], [2.0, 14.01, 11.92], [0.0, 14.0, 13.33], [4.0, 16.0, 14.75], [2.0, 16.0, 16.16], [2.0, 14.0, 17.58], [0.0, 14.0, 18.99], [0.0, 12.0, 20.41], [2.0, 12.0, 21.82], [2.0, 14.0, 23.23], [4.0, 14.0, 24.65], [4.01, 12.02, 26.08], [2.02, 11.97, 27.52], [1.29, 13.99, 28.71], [1.19, 14.02, 6.76], [2.81, 14.01, 6.77], [0.01, 18.01, 7.71], [0.0, 16.01, 9.09], [2.0, 16.01, 10.49], [2.0, 18.01, 11.92], [0.0, 18.0, 13.33], [0.0, 20.0, 14.75], [2.0, 20.0, 16.16], [2.0, 18.0, 17.58], [0.0, 18.0, 18.99], [0.0, 16.0, 20.41], [2.0, 16.0, 21.82], [2.0, 18.0, 23.23], [4.01, 18.0, 24.66], [4.04, 16.0, 26.08], [2.07, 16.02, 27.54], [1.46, 18.02, 28.86], [1.19, 18.02, 6.76], [2.81, 18.01, 6.77], [-0.02, 16.28, 54.73], [-0.02, 14.02, 52.64], [1.98, 17.38, 52.64], [-0.02, 18.47, 51.13], [1.98, 15.1, 51.12], [-0.02, 16.22, 49.6], [1.98, 19.54, 49.59], [1.98, 17.29, 47.26], [-0.02, 13.96, 47.26], [1.98, 15.08, 44.9], [-0.02, 18.42, 44.9], [1.98, 19.52, 43.37], [-0.02, 16.18, 43.37], [1.98, 17.28, 41.85], [-0.02, 13.95, 41.85], [-0.02, 18.4, 39.49], [1.98, 15.07, 39.49], [-0.02, 16.12, 37.11], [1.98, 19.46, 37.13], [-0.03, 13.88, 35.54], [1.98, 17.23, 35.56], [-0.02, 18.31, 34.08], [1.97, 14.98, 34.05], [-0.07, 16.08, 31.78], [-0.02, 9.61, 54.73], [-0.02, 7.36, 52.64], [1.98, 10.71, 52.64], [-0.02, 11.8, 51.13], [1.98, 8.44, 51.12], [-0.02, 9.55, 49.6], [1.98, 12.87, 49.59], [1.98, 10.62, 47.26], [-0.02, 7.29, 47.26], [1.98, 8.42, 44.9], [-0.02, 11.75, 44.9], [1.98, 12.85, 43.37], [-0.02, 9.51, 43.37], [1.98, 10.61, 41.85], [-0.02, 7.28, 41.85], [-0.02, 11.74, 39.49], [1.98, 8.4, 39.49], [-0.02, 9.47, 37.15], [1.98, 12.82, 37.12], [-0.03, 7.21, 35.62], [1.98, 10.57, 35.59], [-0.02, 11.63, 34.09], [1.97, 8.29, 34.13], [-0.05, 9.31, 31.9], [-0.02, 2.94, 54.73], [-0.02, 0.69, 52.64], [1.98, 4.04, 52.64], [-0.02, 5.13, 51.13], [1.98, 1.77, 51.12], [-0.02, 2.88, 49.6], [1.98, 6.2, 49.59], [1.98, 3.96, 47.26], [-0.02, 0.62, 47.26], [1.98, 1.75, 44.9], [-0.02, 5.08, 44.9], [1.98, 6.18, 43.37], [-0.02, 2.85, 43.37], [1.98, 3.94, 41.85], [-0.02, 0.61, 41.85], [-0.02, 5.07, 39.49], [1.98, 1.73, 39.49], [-0.02, 2.78, 37.14], [1.98, 6.13, 37.17], [-0.03, 0.54, 35.57], [1.98, 3.9, 35.6], [-0.02, 4.98, 34.12], [1.97, 1.64, 34.1], [-0.06, 2.75, 31.88]], "largest_force_eV_per_A": 0.074}, "notes_on_the_results": {"warnings": ["Alone, the slab of Ge has states deep in its gap, as a face that isn't fully reconstructed does. Its bare levels, the dipole and the work may therefore be far from a real surface's, and so may the line-up where the crystals hardly bond.", "In the slab of RbYS₂, the elements' potentials have shifted from the bulk's by amounts that differ by 0.39 eV, and their mean places its edges.", "Alone, the slab of RbYS₂ has states deep in its gap, as a face that isn't fully reconstructed does. Its bare levels, the dipole and the work may therefore be far from a real surface's, and so may the line-up where the crystals hardly bond.", "The joined cell has next to no gap in r²SCAN, so the offsets depend on how the states there are filled."]}, "run_times": ["structure search with the learned potential PET-MAD and D3 (162 atoms): 163 s on 16 vCPUs (AMD EPYC).", "r²SCAN+rVV10 potentials and edges of a bulk crystal in our DFT code, 2 runs (2 to 4 atoms): 3 to 6 s each on 16 vCPUs (AMD EPYC, Intel Xeon).", "HSE06 band edges of a bulk crystal in our DFT code, 2 runs (2 to 4 atoms): 4 to 7 s each on 16 vCPUs (AMD EPYC).", "r²SCAN+rVV10 relaxation of a slab in our DFT code, 3 runs (72 to 162 atoms): 65 to 2,142 s each on 16 vCPUs (AMD EPYC).", "r²SCAN+rVV10 single point of a slab in our DFT code (162 atoms): 300 s on 60 vCPUs (Intel Xeon).", "r²SCAN+rVV10 single point of a slab in our DFT code, 2 runs (72 to 90 atoms): 70 to 83 s each on 16 vCPUs (AMD EPYC, Intel Xeon)."]}